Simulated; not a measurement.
{"property": "local vibrational modes of a defect", "host": "4H-SiC", "formula": "SiC", "defect": "B on a site of C paired with an interstitial H", "symbol": "B_C–H_i", "charge": "0", "space_group_of_the_host": "P6_3mc", "series": ["Local modes of an interstitial H paired with another defect, in 4H-SiC", "Local modes of B_C–H_i in 4H-SiC, by charge", "Local modes of B_C–H_i(0) across hosts"], "method": "Every value is calculated by DFT, and not measured, in the plane-wave PAW program VASP 6.6.1, and is in the meta-GGA r²SCAN unless it's under another method's name. The cell has 96 sites, on the lattice of r²SCAN in our DFT code, with one mean-value k-point, a cutoff of 500 eV and the PAW files B_GW, C_GW_new, H_GW and Si. Each run began with a rough one in PBEsol. The form and spin that it starts from were the lowest at this charge in HSE06, in a search of many sites, shapes and spins in our DFT code, on an earlier build, in which this charge is stable for some Fermi levels. That leaves out states whose carrier spreads into the host's bands. Such a search misses a lower form in about 4% of cases. r²SCAN relaxed that start, and moved each light atom (H#1 and B#2) by ±0.02 Å along three axes. The other force constants began as the perfect supercell's in r²SCAN, with guessed springs for new bonds. Those that a local mode needs were then calculated, by further moves along it, until at least 95% of it lay along calculated moves. That analysis is by our own code. To compare methods, the screened hybrid HSE06 and the GGAs PBEsol and RPBE were each set to relax the defect in that cell, and to move it there along the highest of those modes, up to three (only the highest of a degenerate set), allowing for a small change in their shape. All keep that one lattice. Each method's own would change its values. A stretch's anharmonic levels solve Schrödinger's equation on r²SCAN's curve along that mode alone. That leaves out its coupling to bends, rotation and the neighbours' own motion, which matters most for H between two atoms or in a strong hydrogen bond. There is no dispersion term, spin–orbit coupling, temperature or zero-point expansion of the lattice.", "lab_check": "For modes of H, r²SCAN passed a check against 43 measured lines, mostly stretches, in Si, Ge, III–V and II–VI compounds and oxides. Taking the anharmonic fundamental where one is given, it was 3.3% off on average and 12% at worst, and its changes between defects in one host were 15% off, with the right sign in all 61 that were over 3%. Ten of those stretches have only a harmonic value, which was 5% too high on average. With the same anharmonic shifts, HSE06 was about 4% off (mostly too high), PBEsol 6% (mostly too low) and RPBE 3%. For modes of heavier atoms, r²SCAN passed a check against 45 measured lines in semiconductors, with none in an oxide. It found no mode for one. Its harmonic values of the rest were 2.0% off on average and 9% at worst, and its changes between defects in one host were 8% off, with the right sign in 269 of the 270 that were over 3%. HSE06 was about 2% off, and PBEsol and RPBE 3 to 4% too low. Over both H and heavier atoms, 45 isotope shifts were 4.6% off. Most of the measured lines were read in abstracts, reviews and tables, and no mode in a gap of the host's bands was among them.", "known_error": "In 95 defects in oxides, nitrides and other crystals with wide gaps, a cell of about twice this size changed local modes by 0.5% on average and 2.6% at most, but for one that relaxed otherwise. A 2×2×2 k-mesh changed those of about 120 defects by 0.2% on average and 3% at most. Harder PAW files at 950 eV changed 115 defects' modes by 0.5% on average and 7% at most. Moving every atom changed three defects' by at most 0.2%. A mode near a band's edge can count as local in one cell and not in another, and one can be missed if it's weakly localised, above all in a gap, or if it lies mostly on a displaced neighbour. Under 1,000 cm⁻¹ HSE06's values, which come from its forces, are now and then rough. ", "definitions": "A local mode here lies outside the perfect crystal's phonon bands (over 1% above their top, or in a gap and 2.5% clear of them), and has at least 30% of its kinetic energy on the light atoms and their neighbours. The defect's other atoms may have modes of their own, which are given apart, and only where they were calculated and lie over 2% above the bands. The point group is that of the atoms within about 3 Å of the defect, to 0.05 Å. Modes that it makes degenerate are given as one, at their mean, since the cell's shape and its k-points can split them, and can lower the point group too. Wavenumbers are harmonic unless they're called anharmonic, and are for each element's commonest isotope. Whether a mode shows in infrared absorption or Raman scattering isn't calculated. A light atom's force constants and own wavenumbers are with every other atom held, along its three principal axes, and aren't lines of a spectrum. Its quartiles are those of the wavenumbers among which its kinetic energy along that axis is shared once all atoms move. Inside the host's bands these are rough, since they rest mostly on the perfect crystal's force constants, and are no sharp lines. A small v is a vacancy.", "structure_in_r²SCAN": {"shape": "One H lies between the sites, with 1 B at 1.18 Å and 2 Si at 1.69 to 1.70 Å. One B lies on a 4-fold site of C, with 1 H at 1.18 Å and 4 Si at 1.94 to 2.03 Å. Those two atoms are 1.18 Å apart.", "point_group": "Cs", "atoms_Å": {"H#1": "0.000 0.000 0.000", "B#2": "0.828 -0.490 0.691", "Si#3": "0.888 -0.525 -1.338", "Si#4": "-0.802 0.450 1.427", "Si#5": "0.794 -2.325 1.317", "Si#6": "2.400 0.456 1.318"}, "largest_force_left_eV/Å": 0.008}, "electrons_in_r²SCAN": {"net_spin_μB": 0, "least_gap_within_one_spin_at_the_k_point_eV": 2.86, "energies_of_other_net_spins_above_it_unrelaxed_eV": {"2 μB": 2.81}}, "top_of_the_host's_phonon_bands_in_r²SCAN": "956 cm⁻¹, from the force constants of a perfect cell of 160 sites. Those lack the long-range field of the longest longitudinal optical waves, which may lie higher, or in a gap. Without that field a gap among the optical bands can also close, and a mode in it then isn't listed.", "local_modes": [{"r²SCAN_wavenumber_cm⁻¹": 2582, "degeneracy": 1, "lies": "170% above the host's phonon bands", "motion": "It mainly stretches B#2–H#1.", "shares_of_its_kinetic_energy": {"H#1": 0.92, "B#2": 0.08}, "moves_for_a_longest_of_1": {"H#1": "-0.69 0.41 -0.59", "B#2": "0.06 -0.04 0.05"}, "changes_of_bonds_with_those_moves": {"H#1–B#2": 1.09}, "direction_of_H#1's_move": "54° from the c axis", "isotopes_in_r²SCAN": [{"change": "D in place of H at H#1", "wavenumber_cm⁻¹": 1902, "shift_cm⁻¹": -680.3, "ratio_of_H's_to_D's": 1.358}, {"change": "¹⁰B in place of ¹¹B at B#2", "wavenumber_cm⁻¹": 2592, "shift_cm⁻¹": 10.1}], "anharmonic_in_r²SCAN": {"fundamental_cm⁻¹": 2483, "change_from_the_harmonic_%": -3.8, "first_overtone_cm⁻¹": 4869, "fundamental_with_D_cm⁻¹": 1848, "ratio_of_H's_to_D's": 1.344, "change_in_B#2–H#1_in_Å_and_energy_in_eV": ["-0.303 1.853", "-0.151 0.342", "0.000 0.000", "0.151 0.201", "0.303 0.636", "0.454 1.151"]}, "by_method_cm⁻¹": {"r²SCAN": 2582, "HSE06": 2597, "PBEsol": 2433, "RPBE": 2492}, "methods'_range_as_%_of_their_mean": 6.5}, {"r²SCAN_wavenumber_cm⁻¹": 1550, "degeneracy": 1, "lies": "62% above the host's phonon bands", "motion": "H#1 moves across its bond to B#2: a bend, or wag.", "shares_of_its_kinetic_energy": {"H#1": 0.95}, "moves_for_a_longest_of_1": {"H#1": "-0.51 0.30 0.81"}, "changes_of_bonds_with_those_moves": {"H#1–Si#3": 1.02, "H#1–Si#4": -1.02}, "direction_of_H#1's_move": "36° from the c axis", "isotopes_in_r²SCAN": [{"change": "D in place of H at H#1", "wavenumber_cm⁻¹": 1128, "shift_cm⁻¹": -421.4, "ratio_of_H's_to_D's": 1.373}], "by_method_cm⁻¹": {"r²SCAN": 1550, "HSE06": 1556, "PBEsol": 1372, "RPBE": 1508}, "methods'_range_as_%_of_their_mean": 12.3}], "light_atoms_in_r²SCAN": [{"atom": "H#1", "neighbours_Å": {"B#2": 1.184, "Si#3": 1.69, "Si#4": 1.697}, "principal_axes": [{"axis": "-0.69 0.41 -0.59", "force_constant_eV/Å²": 22.9, "own_wavenumber_cm⁻¹": 2486, "quartiles_cm⁻¹": [2580, 2580, 2580]}, {"axis": "-0.51 0.30 0.81", "force_constant_eV/Å²": 8.51, "own_wavenumber_cm⁻¹": 1515, "quartiles_cm⁻¹": [1550, 1550, 1550]}, {"axis": "-0.51 -0.86 0.00", "force_constant_eV/Å²": 0.34, "own_wavenumber_cm⁻¹": 303, "quartiles_cm⁻¹": [130, 130, 370]}], "harmonic_zero_point_energy_saved_by_D_meV": 75}, {"atom": "B#2", "neighbours_Å": {"H#1": 1.184, "Si#5": 1.939, "Si#6": 1.939, "Si#4": 2.02, "Si#3": 2.03}, "principal_axes": [{"axis": "-0.70 0.42 -0.58", "force_constant_eV/Å²": 38.8, "own_wavenumber_cm⁻¹": 979, "quartiles_cm⁻¹": [730, 730, 750]}, {"axis": "-0.51 -0.86 -0.01", "force_constant_eV/Å²": 26.1, "own_wavenumber_cm⁻¹": 803, "quartiles_cm⁻¹": [800, 880, 880]}, {"axis": "0.50 -0.29 -0.81", "force_constant_eV/Å²": 15.4, "own_wavenumber_cm⁻¹": 617, "quartiles_cm⁻¹": [560, 590, 610]}]}], "bonds_by_method_Å": {"H#1–B#2": {"r²SCAN": 1.184, "HSE06": 1.186, "PBEsol": 1.205, "RPBE": 1.197}}, "host_crystal": {"primitive_cell_Å": ["3.0779 0.0000 0.0000", "-1.5390 2.6655 0.0000", "0.0000 0.0000 10.0772"], "supercell_matrices": {"96 sites": [[4, 2, 0], [-2, 2, 0], [1, 2, 1]]}}, "run_times": ["r²SCAN relaxation, force constants and local modes, in VASP, in the small cell (97 atoms): 1,513 s on 16 vCPUs (AMD EPYC).", "HSE06 relaxation and displacements, in VASP, in the small cell (97 atoms): 577 s on 32 vCPUs (AMD EPYC).", "PBEsol relaxation and displacements, in VASP, in the small cell (97 atoms): 314 s on 16 vCPUs (AMD EPYC).", "RPBE relaxation and displacements, in VASP, in the small cell (97 atoms): 310 s on 16 vCPUs (AMD EPYC).", "r²SCAN single point at another spin, in VASP, in the small cell (97 atoms): 158 s on 16 vCPUs (AMD EPYC)."]}